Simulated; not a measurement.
{"material": "amorphous Ge₂₇Se₇₃", "family": "chalcogenide glasses", "design": {"Ge": 27, "As": 0, "Sb": 0, "Si": 0, "Ga": 0, "chalcogens": {"Se": 100}}, "nominal_atomic_percent": {"Ge": 27, "Se": 73.0}, "method": "One small cell of this glass, which a learned potential quenched from the melt. r²SCAN-D3 in the DFT code relaxed the atoms without spin, in a cell whose volume the potential had set, and HSE06 was run on the result. A gap lies between a cell's highest filled and lowest empty levels at Γ. The gap without tail states leaves about four orbitals per hundred atoms out of each band. The formation energy is from the elements' crystals, with no correction. The quench is many orders of magnitude faster than any real melt's, and the glass has no hydrogen or pores, so a deposited film may be denser or lighter. This composition may crystallise or unmix when it is really melted. In tests r²SCAN-D3 lowered the potential's resting cells by 20 to 75 meV/atom, so the potential's structures are approximate.", "check_against_measurements": "None of these values has been checked against measurements.", "atoms_in_the_cell": {"Ge": 22, "Se": 59}, "shows_crystalline_order": false, "formation_energy_ev_per_atom": -0.157, "r2scan_gap_ev": 1.515, "r2scan_gap_without_tail_states_ev": 1.939, "hse06_gap_ev": 2.097, "hse06_gap_without_tail_states_ev": 2.548, "relaxation": {"converged": true, "steps": 29, "energy_change_ev": -2.254, "largest_force_left_ev_per_angstrom": 0.055}, "structure_from_the_learned_potential": {"cubic_cell_side_angstrom": 13.901, "positions_angstrom": {"Ge": [[11.437, 6.614, 6.293], [3.246, 5.256, 8.492], [3.656, 2.25, 12.995], [3.485, 5.283, 4.956], [13.628, 11.138, 1.573], [7.79, 5.564, 0.845], [10.35, 5.651, 2.661], [9.817, 4.144, 8.549], [11.487, 11.623, 4.567], [5.416, 10.075, 5.121], [6.926, 0.69, 12.724], [9.389, 1.732, 11.201], [8.198, 11.311, 11.415], [8.144, 12.058, 4.213], [4.927, 5.916, 13.509], [2.027, 13.871, 11.588], [11.881, 10.517, 12.369], [1.151, 6.331, 10.649], [6.576, 4.441, 6.972], [0.164, 5.586, 3.964], [3.084, 10.113, 2.178], [12.215, 8.457, 9.479]], "Se": [[0.471, 7.916, 8.803], [1.085, 9.221, 1.227], [13.359, 11.299, 6.028], [9.165, 1.026, 13.452], [5.984, 12.383, 5.164], [3.008, 4.545, 13.134], [7.805, 10.495, 2.456], [12.182, 10.774, 10.037], [2.643, 3.072, 5.221], [4.082, 8.123, 13.01], [1.459, 13.491, 8.181], [9.12, 0.106, 3.239], [8.983, 3.811, 1.919], [11.297, 0.072, 4.195], [13.658, 13.59, 6.413], [5.55, 1.785, 0.448], [12.626, 5.154, 2.097], [2.762, 6.707, 6.677], [2.337, 6.036, 3.015], [1.258, 4.266, 9.243], [7.006, 8.791, 3.879], [6.302, 12.311, 12.508], [3.176, 9.557, 4.495], [10.368, 3.849, 10.865], [1.701, 1.058, 13.659], [7.083, 1.794, 10.624], [0.15, 0.153, 10.168], [11.434, 7.171, 11.333], [0.365, 3.668, 5.415], [8.052, 5.73, 8.325], [7.011, 5.354, 12.494], [3.029, 12.488, 2.007], [7.321, 9.28, 10.461], [0.875, 12.769, 2.895], [9.255, 2.013, 7.594], [5.854, 5.628, 5.03], [4.897, 3.537, 8.388], [2.526, 11.543, 11.888], [5.387, 9.125, 7.34], [7.396, 9.973, 8.211], [13.157, 12.247, 13.405], [9.583, 6.145, 4.883], [11.591, 10.349, 2.557], [3.824, 1.302, 10.806], [2.046, 11.133, 8.264], [13.308, 7.523, 5.129], [10.63, 8.362, 7.701], [8.913, 12.522, 9.48], [7.749, 2.643, 5.918], [3.719, 11.285, 9.887], [12.739, 8.349, 12.947], [4.969, 9.436, 0.872], [5.656, 5.853, 1.851], [9.56, 11.075, 5.827], [3.59, 6.831, 10.208], [10.697, 13.893, 10.22], [11.949, 4.732, 7.638], [9.65, 10.707, 13.204], [9.381, 7.292, 1.2]]}}, "structure_relaxed_by_dft": {"cubic_cell_side_angstrom": 13.901, "positions_angstrom": {"Ge": [[11.549, 6.723, 6.266], [3.511, 5.071, 8.572], [3.586, 2.181, 12.926], [3.482, 4.828, 4.916], [13.736, 11.182, 1.808], [8.017, 5.513, 0.717], [10.564, 5.723, 2.534], [9.805, 4.003, 8.333], [11.557, 12.219, 4.54], [5.298, 10.193, 5.42], [6.866, 0.568, 12.636], [9.223, 1.627, 11.047], [8.074, 11.198, 11.3], [8.14, 11.98, 4.266], [5.149, 5.938, 13.457], [1.646, 0.092, 11.676], [11.87, 10.611, 12.386], [2.08, 6.237, 11.176], [6.515, 3.909, 6.742], [0.241, 5.523, 3.952], [3.2, 10.13, 2.211], [12.433, 8.698, 9.417]], "Se": [[0.824, 8.186, 8.852], [1.131, 9.207, 1.453], [13.471, 12.464, 5.892], [9.056, 1.126, 13.362], [6.004, 12.455, 5.167], [3.166, 4.552, 13.215], [7.939, 10.0, 2.978], [12.289, 10.977, 10.075], [2.38, 2.724, 4.912], [4.303, 8.174, 13.007], [0.246, 1.436, 8.375], [8.935, 13.499, 2.593], [9.223, 3.843, 1.9], [10.936, 0.387, 3.533], [12.558, 0.508, 7.018], [5.478, 1.664, 0.331], [12.83, 5.311, 1.972], [3.162, 6.378, 6.638], [2.402, 5.949, 3.091], [1.475, 4.474, 9.555], [7.023, 8.717, 4.707], [6.271, 12.171, 12.577], [3.132, 9.709, 4.565], [10.334, 3.683, 10.646], [1.587, 1.239, 13.777], [6.933, 1.556, 10.484], [13.588, 0.995, 10.638], [11.579, 7.361, 11.197], [0.289, 3.632, 5.446], [7.956, 5.451, 7.903], [7.17, 5.269, 12.395], [3.105, 12.429, 1.65], [7.312, 9.055, 10.513], [1.189, 12.769, 2.967], [9.322, 1.79, 7.572], [5.816, 4.555, 4.565], [4.777, 3.1, 8.121], [1.885, 11.617, 11.895], [5.029, 9.512, 7.678], [7.375, 9.267, 8.202], [12.966, 12.291, 13.725], [9.793, 6.134, 4.763], [11.894, 10.388, 3.09], [3.598, 1.145, 10.784], [1.599, 10.352, 8.351], [13.525, 7.426, 5.212], [10.925, 8.646, 7.546], [8.712, 12.36, 9.328], [7.893, 2.253, 5.783], [3.131, 10.991, 10.027], [12.836, 8.47, 12.833], [5.098, 9.325, 0.982], [5.931, 5.942, 1.769], [9.736, 11.709, 5.967], [4.309, 6.663, 10.112], [10.461, 13.686, 10.11], [11.955, 4.885, 7.73], [9.609, 10.913, 13.087], [9.639, 7.242, 0.932]]}}, "run_times": ["a learned potential's quench at 0.5 K/ps in LAMMPS, 4 melts to a run, 4 runs (400 atoms): 6,623 to 6,676 s each on 4 vCPUs (AMD EPYC).", "a learned potential's quench of 6 small cells in LAMMPS (81 atoms): 194 s on 4 vCPUs (AMD EPYC).", "r²SCAN-D3 relaxation, 6 runs (79 to 81 atoms): 305 to 1,055 s each on 16 vCPUs (Intel Xeon).", "r²SCAN-D3 single point, 6 runs (79 to 81 atoms): 25 to 58 s each on 16 vCPUs (Intel Xeon).", "HSE06 single point, 6 runs (79 to 81 atoms): 288 to 907 s each on 16 vCPUs (Intel Xeon)."]}